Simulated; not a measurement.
{"property": "local vibrational modes of a defect", "host": "α-quartz SiO₂", "formula": "SiO2", "defect": "S on a site of O paired with an interstitial O", "symbol": "S_O–O_i", "charge": "+1", "space_group_of_the_host": "P3_221", "series": ["Local modes of an interstitial O paired with another defect, in α-quartz SiO₂", "Local modes of S_O–O_i in α-quartz SiO₂, by charge", "Local modes of S_O–O_i(+1) across hosts"], "method": "Every value is calculated by DFT, and not measured, in the plane-wave PAW program VASP 6.6.1, and is in the meta-GGA r²SCAN unless it's under another method's name. The cell has 72 sites, on the lattice of r²SCAN in our DFT code, with one mean-value k-point, a cutoff of 500 eV and the PAW files O_GW_new, S_GW and Si. Its charge has a uniform background, and its forces no correction for that. Each run began with a rough one in PBEsol, from neutral atoms, whose mismatch in charge can set off a BRMIX warning there. The form and spin that it starts from were the lowest at this charge in HSE06, in a search of many sites, shapes and spins in our DFT code, on an earlier build, in which this charge is stable for some Fermi levels. That leaves out states whose carrier spreads into the host's bands. Such a search misses a lower form in about 4% of cases. r²SCAN relaxed that start, and moved the light atom (O#1) by ±0.02 Å along three axes. The other force constants began as the perfect supercell's in r²SCAN, with guessed springs for new bonds. Those that a local mode needs were then calculated, by further moves along it, until at least 95% of it lay along calculated moves. That analysis is by our own code. To compare methods, the screened hybrid HSE06 and the GGAs PBEsol and RPBE were each set to relax the defect in that cell, and to move it there along the highest of those modes, up to three (only the highest of a degenerate set), allowing for a small change in their shape. All keep that one lattice. Each method's own would change its values. There is no dispersion term, spin–orbit coupling, temperature or zero-point expansion of the lattice.", "lab_check": "For modes of heavier atoms, r²SCAN passed a check against 45 measured lines in semiconductors, with none in an oxide. It found no mode for one. Its harmonic values of the rest were 2.0% off on average and 9% at worst, and its changes between defects in one host were 8% off, with the right sign in 269 of the 270 that were over 3%. HSE06 was about 2% off, and PBEsol and RPBE 3 to 4% too low. Over both H and heavier atoms, 45 isotope shifts were 4.6% off. Most of the measured lines were read in abstracts, reviews and tables, and no mode in a gap of the host's bands was among them.", "known_error": "In 95 defects in oxides, nitrides and other crystals with wide gaps, a cell of about twice this size changed local modes by 0.5% on average and 2.6% at most, but for one that relaxed otherwise. A 2×2×2 k-mesh changed those of about 120 defects by 0.2% on average and 3% at most. Harder PAW files at 950 eV changed 115 defects' modes by 0.5% on average and 7% at most. Moving every atom changed three defects' by at most 0.2%. A mode near a band's edge can count as local in one cell and not in another, and one can be missed if it's weakly localised, above all in a gap, or if it lies mostly on a displaced neighbour. Under 1,000 cm⁻¹ HSE06's values, which come from its forces, are now and then rough. ", "definitions": "A local mode here lies outside the perfect crystal's phonon bands (over 1% above their top, or in a gap and 2.5% clear of them), and has at least 30% of its kinetic energy on the light atoms and their neighbours. The defect's other atoms may have modes of their own, which are given apart, and only where they were calculated and lie over 2% above the bands. The point group is that of the atoms within about 3 Å of the defect, to 0.05 Å. Modes that it makes degenerate are given as one, at their mean, since the cell's shape and its k-points can split them, and can lower the point group too. Wavenumbers are harmonic unless they're called anharmonic, and are for each element's commonest isotope. Whether a mode shows in infrared absorption or Raman scattering isn't calculated. A light atom's force constants and own wavenumbers are with every other atom held, along its three principal axes, and aren't lines of a spectrum. Its quartiles are those of the wavenumbers among which its kinetic energy along that axis is shared once all atoms move. Inside the host's bands these are rough, since they rest mostly on the perfect crystal's force constants, and are no sharp lines. A small v is a vacancy.", "structure_in_r²SCAN": {"shape": "One S lies 0.72 Å from a 2-fold site of O, with 1 O at 1.58 Å and 1 Si at 2.16 Å. Of the host's other atoms, these have drawn apart: Si–O from 1.61 to 2.60 Å.", "point_group": "C1", "atoms_Å": {"O#1": "0.000 0.000 0.000", "S#2": "-0.440 -1.433 0.508", "Si#3": "1.165 0.075 -1.225", "O#4": "0.647 1.403 -1.922"}, "largest_force_left_eV/Å": 0.01}, "electrons_in_r²SCAN": {"net_spin_μB": 1, "moments_in_the_atoms'_spheres_μB": {"O#1": 0.19, "S#2": 0.44}, "least_gap_within_one_spin_at_the_k_point_eV": 1.94, "energies_of_other_net_spins_above_it_unrelaxed_eV": {"3 μB": 4.46}}, "top_of_the_host's_phonon_bands_in_r²SCAN": "1226 cm⁻¹, from the force constants of a perfect cell of 144 sites. Those lack the long-range field of the longest longitudinal optical waves, which may lie higher, or in a gap. Without that field a gap among the optical bands can also close, and a mode in it then isn't listed.", "local_modes": [{"r²SCAN_wavenumber_cm⁻¹": 987, "degeneracy": 1, "lies": "in the gap between the host's phonon bands, from 861 to 1062 cm⁻¹", "motion": "It mainly stretches S#2–O#1.", "shares_of_its_kinetic_energy": {"O#1": 0.67, "S#2": 0.18, "O#4": 0.03, "Si#3": 0.03}, "moves_for_a_longest_of_1": {"O#1": "0.49 0.70 -0.51", "S#2": "-0.13 -0.31 0.13", "Si#3": "-0.10 -0.04 0.11", "O#4": "-0.17 0.13 -0.08"}, "changes_of_bonds_with_those_moves": {"O#1–S#2": 1.3, "O#1–Si#3": -0.89}, "direction_of_O#1's_move": "59° from the c axis", "isotopes_in_r²SCAN": [{"change": "¹⁸O in place of ¹⁶O at O#1", "wavenumber_cm⁻¹": 948, "shift_cm⁻¹": -38.6}, {"change": "³⁴S in place of ³²S at S#2", "wavenumber_cm⁻¹": 981, "shift_cm⁻¹": -5.2}], "by_method_cm⁻¹": {"r²SCAN": 987, "HSE06": 1030, "PBEsol": 946, "RPBE": 937}, "methods'_range_as_%_of_their_mean": 9.5}], "light_atoms_in_r²SCAN": [{"atom": "O#1", "neighbours_Å": {"S#2": 1.583, "Si#3": 1.693}, "angle_between_them_°": 118, "principal_axes": [{"axis": "-0.53 -0.65 0.54", "force_constant_eV/Å²": 46.3, "own_wavenumber_cm⁻¹": 887, "quartiles_cm⁻¹": [990, 990, 990]}, {"axis": "-0.49 0.76 0.42", "force_constant_eV/Å²": 16.5, "own_wavenumber_cm⁻¹": 529, "quartiles_cm⁻¹": [290, 530, 690]}, {"axis": "-0.69 -0.04 -0.72", "force_constant_eV/Å²": 3.21, "own_wavenumber_cm⁻¹": 234, "quartiles_cm⁻¹": [140, 170, 250]}]}], "bonds_by_method_Å": {"O#1–S#2": {"r²SCAN": 1.583, "HSE06": 1.567, "PBEsol": 1.597, "RPBE": 1.604}}, "host_crystal": {"primitive_cell_Å": ["4.9192 0.0000 0.0000", "-2.4596 4.2602 0.0000", "0.0000 0.0000 5.4160"], "supercell_matrices": {"72 sites": [[-1, -2, -1], [1, 2, -1], [2, 0, -1]]}}, "run_times": ["r²SCAN relaxation, force constants and local modes, in VASP, in the small cell (73 atoms): 2,816 s on 16 vCPUs (Intel Xeon).", "HSE06 relaxation and displacements, in VASP, in the small cell (73 atoms): 3,989 s on 32 vCPUs (AMD EPYC).", "PBEsol relaxation and displacements, in VASP, in the small cell (73 atoms): 1,167 s on 16 vCPUs (AMD EPYC).", "RPBE relaxation and displacements, in VASP, in the small cell (73 atoms): 1,234 s on 16 vCPUs (AMD EPYC).", "r²SCAN single point at another spin, in VASP, in the small cell (73 atoms): 115 s on 16 vCPUs (AMD EPYC)."]}